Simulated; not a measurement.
{"series": "the Ga 2p line of Ga that is bonded to three N and one O at an interface, from that of the GaN there, by the stack", "what_changes": "the stack, and the atom's own place and strain", "about": "These values are gathered from the members' own records, and the series may have further members that aren't given here. A pair of members is compared in the methods that have both. The methods disagree on it if two put it in opposite orders, each by more than any stated margin, and it's otherwise too close to tell if one is within that margin. Signs are counted likewise. A percentage is null where the mean size is within the margin. Agreement between methods doesn't show that they're right.", "quantities": [{"quantity": "its shift, in eV", "methods_and_checks": ["XPS binding energies by ΔSCF in VASP 6.6.1, with plane waves to 420 eV and PAW potentials, in the screened hybrid HSE06, the meta-GGA r²SCAN and the GGA PBEsol, each self-consistent. A binding energy is the total energy with one core electron taken from one atom, less the ground state's, with the atoms held. The valence electrons relax about the hole. The hole is spherical and has no spin, and the other core electrons are frozen, so there are no multiplets, spin–orbit splittings, satellites or widths. The structures were relaxed beforehand in our DFT code's HSE06. The runs have the one k-point (¼, ¼, ¼). The electron leaves the cell, and the hole's periodic images are removed by this study's own solution of Komsa and Pasquarello's model, with the layers' calculated optical permittivities. That leaves a lone hole at its nearest interface, with the thick layer on each side going on for ever, and with any layer of under 8.5 Å between them as it is. No layer has free carriers. Each binding energy is calculated as a difference from the same line in a gas. A shift uses no measured value. The valence edge of GaN is its bulk's, at the layer's middle in the clean stack, in each functional's own bands, and a crystal's includes spin–orbit coupling. Its distance from this cell's last filled level is our DFT code's, with r²SCAN's for PBEsol. A measurement from the Fermi level is higher by that level's height over the edge. Against measurements, this study's HSE06 values (r²SCAN's at metals) were off on average by 0.32 eV (28.4%) in 55 shifts of atoms at interfaces or defects (with the right sign in 50 of the 51 of 0.3 eV or more), 0.33 eV (12.1%) in 16 shifts between layers (with the right sign in 16 of the 16 of 0.3 eV or more) and 0.42 eV (42% of a typical shift of 1 eV) in 38 lines counted from another element's or from a metal's Fermi level. Our marks are 25% with nine right signs in ten for each of the first two groups, and 0.5 eV for the third. By those, the first misses. Without GeO₂'s values, whose miss led us to change Ge's PAW file, the first group was 0.29 eV (26.6%) off, and the first misses. 49 more measured values have no calculated one. A measured peak's assignment to a bonding is itself often inferred, and some were measured on another shell, as Ga's and Ge's 3d. Of the shifts in the first two groups, Ga's 6 were 0.39 eV (55%) off, too small. As a test of the frozen core, HSE06's shifts between gas molecules were set against all-electron ΔSCF in PySCF: Ga 2p was, on average over 2 shifts, 0.08 eV (5%) too large. Each value is one atom's, in one small model, and atoms of one bonding differ by a few tenths of an eV in a glass. The core is frozen but for the hole."], "members": [{"member": "Ga136 in a stack of HfO₂ on GaN(0001), 0.8 Å into the GaN from interface 1", "HSE06": 0.2, "r²SCAN": 0.18, "PBEsol": 0.17}, {"member": "Ga140 in a stack of Al₂SiO₅ on GaN(0001), 0.9 Å into the GaN from interface 1", "HSE06": 0.24, "r²SCAN": 0.23, "PBEsol": 0.22}, {"member": "Ga143 in a stack of Al₂O₃ on GaN(0001), 0.9 Å into the GaN from interface 1", "note": "The disorder of so small a cell leaves a built-in field of about 0.9 V/nm in the film, in HSE06, which shifts its levels with depth. The Al₂O₃ has partly ordered, following the crystal, with its O in five planes, so it is no true glass, though its band edges are taken as the glass's.", "HSE06": 0.21, "r²SCAN": 0.19, "PBEsol": 0.18}, {"member": "Ga148 in a stack of SiO₂ on the polar faces of GaN, 0.9 Å into the GaN from interface 1", "HSE06": 0.33, "r²SCAN": 0.29, "PBEsol": 0.27}, {"member": "Ga3 in a stack of SiO₂ on GaN(1-100), 0.6 Å into the GaN from interface 2", "HSE06": 0.2, "r²SCAN": 0.18, "PBEsol": 0.18}], "agreement": {"margin": 0.1, "all methods": {"on_each_member's_sign": {"agree": 5, "disagree": 0}, "on_each_pair's_order": {"agree": 0, "disagree": 0, "too_close_to_tell": 10}}, "r²SCAN against HSE06": {"on_each_member's_sign": {"agree": 5, "disagree": 0}, "on_each_pair's_order": {"agree": 2, "disagree": 0, "too_close_to_tell": 8}, "mean_difference": -0.022, "mean_absolute_difference_as_percent_of_the_mean_size": 9.3, "mean_absolute_difference_in_changes_between_members_as_percent_of_their_mean_size": null}, "PBEsol against HSE06": {"on_each_member's_sign": {"agree": 5, "disagree": 0}, "on_each_pair's_order": {"agree": 0, "disagree": 0, "too_close_to_tell": 10}, "mean_difference": -0.032, "mean_absolute_difference_as_percent_of_the_mean_size": 13.6, "mean_absolute_difference_in_changes_between_members_as_percent_of_their_mean_size": null}}}]}